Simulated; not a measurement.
{"series": "The ideal strength of polar orthorhombic crystals in shear on (0 0 1) along [0 1 0]", "what_changes": "the crystal", "about": "These values are gathered from the members' own records, and the series may have further members that aren't given here. A pair of members is compared in the methods that have both. The methods disagree on it if two put it in opposite orders, each by more than any stated margin, and it's otherwise too close to tell if one is within that margin. Signs are counted likewise. A percentage is null where the mean size is within the margin. Agreement between methods doesn't show that they're right.", "quantities": [{"quantity": "the peak stress, in GPa", "methods_and_checks": ["The ideal strength is the first peak of the true stress against the engineering strain, along a path that keeps the cell's periodicity and the symmetry that the load leaves. It is an upper bound for a crystal with no defects, and real ones usually fail far below it. Each functional followed its own path in VASP 6.6.1 (a patched build), but any value of HSE06's is an estimate from a single point. On the cases calculated so far, the main method missed its check against published measurements, most of them taken from abstracts or at second hand: a crystal's lowest limit in shear differed from the stress at an indenter's first pop-in by 38% (1.9 GPa) at the median of 22 crystals, and was the higher in 12, and the order was right in 83% of the pairs whose measurements differ by over 30%."], "members": [{"member": "polar orthorhombic ZrO2", "r2SCAN": 7.4, "PBEsol": 7.09, "RPBE": 5.52, "HSE06": 7.57}, {"member": "polar orthorhombic HfO2", "r2SCAN": 9.55, "PBEsol": 8.97, "RPBE": 7.41, "HSE06": 9.56}], "agreement": {"margin": 0.2, "all methods": {"on_each_member's_sign": {"agree": 2, "disagree": 0}, "on_each_pair's_order": {"agree": 1, "disagree": 0}}, "PBEsol against r2SCAN": {"on_each_member's_sign": {"agree": 2, "disagree": 0}, "on_each_pair's_order": {"agree": 1, "disagree": 0}, "mean_difference": -0.445, "mean_absolute_difference_as_percent_of_the_mean_size": 5.3, "mean_absolute_difference_in_changes_between_members_as_percent_of_their_mean_size": 12.6}, "RPBE against r2SCAN": {"on_each_member's_sign": {"agree": 2, "disagree": 0}, "on_each_pair's_order": {"agree": 1, "disagree": 0}, "mean_difference": -2.01, "mean_absolute_difference_as_percent_of_the_mean_size": 23.7, "mean_absolute_difference_in_changes_between_members_as_percent_of_their_mean_size": 12.1}, "HSE06 against r2SCAN": {"on_each_member's_sign": {"agree": 2, "disagree": 0}, "on_each_pair's_order": {"agree": 1, "disagree": 0}, "mean_difference": 0.09, "mean_absolute_difference_as_percent_of_the_mean_size": 1.1, "mean_absolute_difference_in_changes_between_members_as_percent_of_their_mean_size": 7.4}}}, {"quantity": "the strain at the peak, in per cent", "methods_and_checks": ["The ideal strength is the first peak of the true stress against the engineering strain, along a path that keeps the cell's periodicity and the symmetry that the load leaves. It is an upper bound for a crystal with no defects, and real ones usually fail far below it. Each functional followed its own path in VASP 6.6.1 (a patched build), but any value of HSE06's is an estimate from a single point. On the cases calculated so far, the main method missed its check against published measurements, most of them taken from abstracts or at second hand: a crystal's lowest limit in shear differed from the stress at an indenter's first pop-in by 38% (1.9 GPa) at the median of 22 crystals, and was the higher in 12, and the order was right in 83% of the pairs whose measurements differ by over 30%."], "members": [{"member": "polar orthorhombic ZrO2", "r2SCAN": 9.6, "PBEsol": 9.6, "RPBE": 8.8}, {"member": "polar orthorhombic HfO2", "r2SCAN": 10.9, "PBEsol": 10.9, "RPBE": 10.1}], "agreement": {"margin": 2.0, "all methods": {"on_each_member's_sign": {"agree": 2, "disagree": 0}, "on_each_pair's_order": {"agree": 0, "disagree": 0, "too_close_to_tell": 1}}, "PBEsol against r2SCAN": {"on_each_member's_sign": {"agree": 2, "disagree": 0}, "on_each_pair's_order": {"agree": 0, "disagree": 0, "too_close_to_tell": 1}, "mean_difference": 0.0, "mean_absolute_difference_as_percent_of_the_mean_size": 0.0, "mean_absolute_difference_in_changes_between_members_as_percent_of_their_mean_size": null}, "RPBE against r2SCAN": {"on_each_member's_sign": {"agree": 2, "disagree": 0}, "on_each_pair's_order": {"agree": 0, "disagree": 0, "too_close_to_tell": 1}, "mean_difference": -0.8, "mean_absolute_difference_as_percent_of_the_mean_size": 7.8, "mean_absolute_difference_in_changes_between_members_as_percent_of_their_mean_size": null}}}]}